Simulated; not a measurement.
{"series": "W at the Σ9 (114)[1-10] symmetric tilt boundary of fcc metals", "what_changes": "the host", "about": "These values are gathered from the members' own records, and the series may have further members that aren't given here. A pair of members is compared in the methods that have both. The methods disagree on it if two put it in opposite orders, each by more than any stated margin, and it's otherwise too close to tell if one is within that margin. Signs are counted likewise. A percentage is null where the mean size is within the margin. Agreement between methods doesn't show that they're right.", "quantities": [{"quantity": "segregation energy, in eV: the guest's lowest form at the boundary less its lowest in the bulk, so negative where it's bound", "methods_and_checks": ["r²SCAN relaxations, from a learned potential's search, with the other methods as single points on those structures, scaled to their own lattices. They're at 0 K, with one guest in a small periodic cell. In our tests on 14 cases in metals, twice the area moved the lowest segregation energy by 0.04 eV on average (6% of the mean size, and at most 0.20 eV), and the change in the work of separation by 0.05 eV on average (5% of the mean size, and at most 0.39 eV). Harder searches on other potentials found a form over 0.05 eV lower, in the bulk or at the boundary, in none of 40 random cases, and on the faces in 1 of 40. This sort missed its lab check, of segregation energies in metals. Differences between guests' enthalpies in one metal were off by 0.43 eV, or 139% of their measured size. The median of three of our higher-energy boundaries stood for a polycrystal. Ours is the lowest site's energy at 0 K, while a measurement is made hot, and averages over many sites."], "members": [{"member": "Rh", "r²SCAN": -0.18, "PBEsol": -0.19, "RPBE": -0.14}, {"member": "Ir", "r²SCAN": -0.36, "PBEsol": -0.46, "RPBE": -0.35}], "agreement": {"margin": 0.05, "all methods": {"on_each_member's_sign": {"agree": 2, "disagree": 0}, "on_each_pair's_order": {"agree": 1, "disagree": 0}}, "PBEsol against r²SCAN": {"on_each_member's_sign": {"agree": 2, "disagree": 0}, "on_each_pair's_order": {"agree": 1, "disagree": 0}, "mean_difference": -0.055, "mean_absolute_difference_as_percent_of_the_mean_size": 20.4, "mean_absolute_difference_in_changes_between_members_as_percent_of_their_mean_size": 50.0}, "RPBE against r²SCAN": {"on_each_member's_sign": {"agree": 2, "disagree": 0}, "on_each_pair's_order": {"agree": 1, "disagree": 0}, "mean_difference": 0.025, "mean_absolute_difference_as_percent_of_the_mean_size": 9.3, "mean_absolute_difference_in_changes_between_members_as_percent_of_their_mean_size": 16.7}}}, {"quantity": "change in the ideal work of separation, in eV for each guest, when the boundary is parted into two free faces, with the guest in its lowest form on or just under either face", "methods_and_checks": ["r²SCAN relaxations, from a learned potential's search, with the other methods as single points on those structures, scaled to their own lattices. They're at 0 K, with one guest in a small periodic cell. In our tests on 14 cases in metals, twice the area moved the lowest segregation energy by 0.04 eV on average (6% of the mean size, and at most 0.20 eV), and the change in the work of separation by 0.05 eV on average (5% of the mean size, and at most 0.39 eV). Harder searches on other potentials found a form over 0.05 eV lower, in the bulk or at the boundary, in none of 40 random cases, and on the faces in 1 of 40. This sort passed its lab check, of the sign of a guest's effect on cohesion in metals. Most of those measurements are loose, and the size of the change is unchecked."], "members": [{"member": "Rh", "note": "In r²SCAN, on the faces, the cell without the guest is magnetic, which may be an artefact. So its faces are metastable, and the value of a guest that disturbs them is unsure by up to about 0.5 eV.", "r²SCAN": -0.33, "PBEsol": -0.33, "RPBE": -0.34}, {"member": "Ir", "note": "The parted cell's thin grains or its second boundary changed as it relaxed. ", "r²SCAN": -0.07, "PBEsol": 0.06, "RPBE": -0.05}], "agreement": {"margin": 0.05, "all methods": {"on_each_member's_sign": {"agree": 1, "disagree": 1}, "on_each_pair's_order": {"agree": 1, "disagree": 0}}, "PBEsol against r²SCAN": {"on_each_member's_sign": {"agree": 1, "disagree": 1}, "on_each_pair's_order": {"agree": 1, "disagree": 0}, "mean_difference": 0.065, "mean_absolute_difference_as_percent_of_the_mean_size": 32.5, "mean_absolute_difference_in_changes_between_members_as_percent_of_their_mean_size": 50.0}, "RPBE against r²SCAN": {"on_each_member's_sign": {"agree": 1, "disagree": 0, "too_close_to_tell": 1}, "on_each_pair's_order": {"agree": 1, "disagree": 0}, "mean_difference": 0.005, "mean_absolute_difference_as_percent_of_the_mean_size": 7.5, "mean_absolute_difference_in_changes_between_members_as_percent_of_their_mean_size": 11.5}}}]}